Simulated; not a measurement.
{"formula": "Al(TeO3)F", "space_group": "P2_1/c", "property": "Bader charges", "method": {"name": "r²SCAN, with Bader's analysis of the density", "program": "our DFT code", "known_error": "In our tests on over 100 crystals, our DFT code's and VASP's mean charges of an element differed by 0.01 e in the median, and by about 0.3 e at most, in perchlorates, where our DFT code's match a calculation with all the electrons."}, "notes": ["Sites are numbered by element in the order of the structure's list, and are given only where an element's atoms differ by 0.05 e or more.", "A Bader charge is not an oxidation state: in a salt it's usually smaller, and in an alloy it also counts how the atoms share the space.", "Our own script averages the atoms' charges, and gives any maximum of the density on a bond between two like atoms of a non-metal or metalloid to those atoms.", "The values leave out spin–orbit coupling.", "The remaining notes are on the crystal's structure and ground state.", "The gap in r²SCAN is typically 20 to 30% too narrow, by our tests.", "With spin–orbit coupling a gap in r²SCAN is usually too narrow, so it needn't be nearer the real one than the gap without."], "values": {"mean_charges_e": {"Al": 2.61, "Te": 2.49, "O": -1.4, "F": -0.9}, "charges_of_unlike_sites_e": {"O1": -1.35, "O2": -1.46, "O3": -1.38}, "mean_basin_volumes_Å3": {"Al": 3.2, "Te": 16.1, "O": 13.9, "F": 12.0}}, "structure": {"cell": {"a": 5.051, "b": 4.874, "c": 12.365, "beta": 106.39}, "sites": [["Al", "4e", 0.1043, 0.2466, 0.0669], ["Te", "4e", 0.3225, 0.1925, 0.8316], ["O", "4e", 0.0752, 0.0758, 0.696], ["O", "4e", 0.1102, 0.0627, 0.9296], ["O", "4e", 0.4507, 0.1245, 0.1504], ["F", "4e", 0.226, 0.5596, 0.0105]], "relaxed_in": "r²SCAN", "starting_structure": "a guess, made by putting other elements into another crystal's structure, and relaxing or resizing it with learned potentials"}, "ground_state": {"method": "r²SCAN", "program": "our DFT code", "energy_above_hull_meV_per_atom": 0, "magnetic_order": "none"}, "run_times": {"this_property": ["Our DFT code, r²SCAN single point with Bader charges (24 atoms, 120 k-points): 19 s on 16 vCPUs (AMD EPYC)."]}}